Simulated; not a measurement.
{"subject": "Diffusion of Mo along the Σ3 (112)[1-10] symmetric tilt boundary of W (bcc)", "series": ["Solutes and the host's own atoms diffusing along the Σ3 (112)[1-10] symmetric tilt boundary of W (bcc), in which the moving element changes", "Diffusion of Mo along grain boundaries of W (bcc), in which the boundary changes", "Diffusion of Mo along the Σ3 (112)[1-10] symmetric tilt boundary of metals, in which the host changes"], "method": "Plane-wave PAW r²SCAN, at a cutoff of 450 eV, with no spin–orbit coupling, zero-point energy, tunnelling or entropy. The periodic cell has 120 sites and one defect, 9.0 Å from its images. Its size is fixed, as are the atoms at its second boundary, 13.0 Å away. The perfect crystal's cell has 128 sites, and meshes that are about as dense. A learned potential proposed the defect's forms and the hops between them, some of several atoms at once, within about 4.5 Å of the boundary. An optimiser of ours then relaxed on r²SCAN's forces the forms that might be lowest, and the forms and saddles of the lowest routes, aiming at 0.03 eV/Å, on 6 k-points and with a Gaussian smearing of 0.25 eV. Those runs had no spin. It passed by those of the host's hops that the potential, corrected by the case's DFT results, put about 0.3 eV or more under their route's top. Hops in which atoms pass from site to site in a ring round the cell were left out. Each relaxed hop was traced from end to end, in steps that move no atom by more than about 1 Å, so a short one may have no points but its ends and its top. No frequencies were calculated. Each energy is a single point on 30 k-points, with a search for lower electronic states, extrapolated from a smearing of 0.15 eV. There the program solves a few k-points and interpolates to the rest, and the search's trials take a coarser mesh. The other methods are such single points on r²SCAN's deciding structures, on 30 k-points, scaled to their own volume of W: PBEsol (330 eV, lengths × 0.9952) and RPBE (330 eV, lengths × 1.0091). Lengths, charges and moments are r²SCAN's. A route is a chain of hops that carries Mo on without end, at least partly along the named direction, and its migration barrier is its highest point over that defect's lowest form. A guest and its vacancy or extra atom travel together, within about half the cell's width, so routes on which they part are left out. Each activation energy counts from the lowest state in its own cell, so where the boundary binds the mover it can have a higher one than the crystal and still carry more. An activation energy adds the cost of forming that defect from the lowest state of Mo in the same cell, with the host's atoms taken from or given to the perfect crystal.", "known_errors": "In random cases without a gap, a second search, twice as hard and on another potential, changed the easiest direction's value by 0.03 eV on average (2% of the mean value), and by over 0.1 eV in 4 of 32, and the other direction's by 0.02 eV on average (1% of the mean value), and by over 0.1 eV in 3 of 32. In tests, mostly of metals' grain boundaries, a new search in a cell of about twice the area changed the easiest direction's value by 0.15 eV on average (8% of the mean value), and by over 0.1 eV in 7 of 12, and the other direction's by 0.13 eV on average (6% of the mean value), and by over 0.1 eV in 3 of 11. One ordered boundary or interface at 0 K isn't a real one, which is more disordered and has many routes.", "lab_check": "This sort missed its lab check, of activation energies in metals. Differences between guests in one metal were off by 0.41 eV, or 148% of their measured size. Differences between metals' self-diffusion were off by 0.50 eV, or 54% of their measured size. Most guests' measurements are of the triple product, which includes segregation, and were compared with the route's top over the guest in the perfect crystal. The median of three of our higher-energy boundaries stood for a polycrystal. Each was taken in its easiest direction, though a real polycrystal needs the harder ones too.", "clean_boundary": {"method": "r²SCAN", "crystal": "bcc", "sigma": 3, "disorientation_deg": 60.0, "energy_J_m2": 0.831, "excess_volume_A": 0.09, "work_of_separation_J_m2": 6.65, "roomiest_hole_radius_A": 1.97, "roomiest_hole_radius_in_the_bulk_A": 1.77, "repeat_in_coincidence_cells": 1, "found_by": "A search of 3,727 trials on interatomic potentials, ranked by the learned PET-MAD, varied the grains' slide, the boundary's number of atoms and its repeat, at the crystal's composition. r²SCAN relaxed the lowest candidates, and this is the lowest of those that ended soundly, or the simplest that ties with it."}, "in_the_perfect_crystal": [{"defect": "Mo on a site", "searched": {"PET-MAD": {"starts": 5, "forms": 1}, "r²SCAN": {"forms": 1}}, "forms": [{"form": "A", "Mo": {"neighbours_A": {"W": [2.74, 2.74, 2.74, 2.74, 2.74, 2.74, 2.74, 2.74, 3.17, 3.17, 3.17, 3.17, 3.17, 3.17]}, "next_atom_beyond_those_A": 4.48, "Voronoi_volume_A3": 15.9, "from_the_nearest_W_site_A": 0.0, "Bader_charge_e": 0.17}, "over_the_lowest_form_eV": {"r²SCAN": 0.0}}], "lowest_form_over_the_lowest_state_of_Mo_here_eV": {"r²SCAN": 0.0, "PBEsol": 0.0, "RPBE": 0.0}}, {"defect": "Mo in place of W, with one W vacancy", "searched": {"PET-MAD": {"starts": 25, "forms": 5, "paths": 17}, "r²SCAN": {"forms": 5, "paths": 2, "further_tops_looked_at": 2}}, "forms": [{"form": "A", "Mo": {"neighbours_A": {"W": [2.72, 2.72, 2.72, 2.74, 2.74, 2.74, 2.75, 3.14, 3.14, 3.15, 3.18, 3.18, 3.19]}, "next_atom_beyond_those_A": 4.44, "Voronoi_volume_A3": 17.4, "from_the_nearest_W_site_A": 0.02, "Bader_charge_e": 0.22}, "emptiest_W_site_before_it_was_emptied": {"neighbours_A": {"W": [2.74, 2.74, 2.74, 2.74, 2.74, 2.74, 2.74, 2.74, 3.17, 3.17, 3.17, 3.17, 3.17, 3.17]}, "next_atom_beyond_those_A": 4.48, "Voronoi_volume_A3": 15.9}, "nearest_atom_to_that_site_now_A": 2.71, "Mo_to_that_A": 2.72, "over_the_lowest_form_eV": {"r²SCAN": 0.0}}, {"form": "B", "Mo": {"neighbours_A": {"W": [2.74, 2.74, 2.74, 2.75, 2.75, 2.75, 2.75, 2.76, 3.16, 3.16, 3.16, 3.18, 3.18, 3.18]}, "next_atom_beyond_those_A": 4.47, "Voronoi_volume_A3": 15.9, "from_the_nearest_W_site_A": 0.02, "Bader_charge_e": 0.17}, "emptiest_W_site_before_it_was_emptied": {"neighbours_A": {"W": [2.74, 2.74, 2.74, 2.74, 2.74, 2.74, 2.74, 2.74, 3.17, 3.17, 3.17, 3.17, 3.17, 3.17]}, "next_atom_beyond_those_A": 4.48, "Voronoi_volume_A3": 15.9}, "nearest_atom_to_that_site_now_A": 2.72, "Mo_to_that_A": 5.47, "over_the_lowest_form_eV": {"r²SCAN": 0.02}}, {"form": "C", "Mo": {"neighbours_A": {"W": [2.74, 2.74, 2.74, 2.74, 2.74, 2.74, 2.74, 2.75, 3.16, 3.16, 3.16, 3.17, 3.17, 3.18]}, "next_atom_beyond_those_A": 4.47, "Voronoi_volume_A3": 15.9, "from_the_nearest_W_site_A": 0.01, "Bader_charge_e": 0.18}, "emptiest_W_site_before_it_was_emptied": {"neighbours_A": {"W": [2.74, 2.74, 2.74, 2.74, 2.74, 2.74, 2.74, 2.74, 3.17, 3.17, 3.17, 3.17, 3.17, 3.17]}, "next_atom_beyond_those_A": 4.48, "Voronoi_volume_A3": 15.9}, "nearest_atom_to_that_site_now_A": 2.72, "Mo_to_that_A": 4.47, "over_the_lowest_form_eV": {"r²SCAN": 0.03}}, {"form": "D", "Mo": {"neighbours_A": {"W": [2.72, 2.72, 2.72, 2.72, 2.76, 2.76, 2.76, 2.76, 3.16, 3.16, 3.16, 3.16, 3.2]}, "next_atom_beyond_those_A": 4.44, "Voronoi_volume_A3": 16.1, "from_the_nearest_W_site_A": 0.03, "Bader_charge_e": 0.07}, "emptiest_W_site_before_it_was_emptied": {"neighbours_A": {"W": [2.74, 2.74, 2.74, 2.74, 2.74, 2.74, 2.74, 2.74, 3.17, 3.17, 3.17, 3.17, 3.17, 3.17]}, "next_atom_beyond_those_A": 4.48, "Voronoi_volume_A3": 15.9}, "nearest_atom_to_that_site_now_A": 2.71, "Mo_to_that_A": 3.14, "over_the_lowest_form_eV": {"r²SCAN": 0.05}}], "lowest_form_over_the_lowest_state_of_Mo_here_eV": {"r²SCAN": 3.53, "PBEsol": 3.36, "RPBE": 3.16}, "main_hops": [{"hop": 1, "between_forms": ["A", "A"], "atoms_that_move_A": [["Mo", 2.7]], "Mo_at_the_top": {"neighbours_A": {"W": [2.66, 2.66, 2.67, 2.7, 2.7, 2.71]}, "next_atom_beyond_those_A": 3.24, "Voronoi_volume_A3": 19.5, "Bader_charge_e": 0.26}, "top_over_its_two_ends_eV": {"r²SCAN": [1.67, 1.67]}, "top_over_the_lowest_form_eV": {"r²SCAN": 1.67}}, {"hop": 2, "between_forms": ["A", "C"], "atoms_that_move_A": [["W", 2.69]], "W_at_the_top": {"neighbours_A": {"W": [2.67, 2.67, 2.67, 2.68, 2.68, 2.68]}, "next_atom_beyond_those_A": 3.37, "Voronoi_volume_A3": 19.6, "Bader_charge_e": 0.11}, "top_over_its_two_ends_eV": {"r²SCAN": [1.89, 1.86]}, "top_over_the_lowest_form_eV": {"r²SCAN": 1.89}}], "lowest_route_in_any_direction": {"hops_in_a_repeat": 7, "repeat_A": 2.74, "highest_hop": 2, "migration_barrier_eV": {"r²SCAN": 1.89, "PBEsol": 1.73, "RPBE": 1.67}}}, {"defect": "Mo as an interstitial, or on a site beside an interstitial W atom", "not_calculated": "The learned potential put this defect's forms, and any routes that it found, over 1 eV above another's."}], "at_the_boundary": [{"defect": "Mo on a site", "searched": {"PET-MAD": {"starts": 20, "forms": 4}, "r²SCAN": {"forms": 4}}, "forms": [{"form": "A", "Mo": {"height_A": 1.37, "neighbours_A": {"W": [2.71, 2.72, 2.72, 2.74, 2.74, 2.75, 2.79, 2.79, 3.15, 3.16, 3.16, 3.19, 3.19]}, "next_atom_beyond_those_A": 3.87, "Voronoi_volume_A3": 16.2, "from_the_nearest_W_site_A": 0.0, "Bader_charge_e": 0.13}, "over_the_lowest_form_eV": {"r²SCAN": 0.0}}, {"form": "B", "Mo": {"height_A": 2.63, "neighbours_A": {"W": [2.72, 2.73, 2.74, 2.74, 2.74, 2.75, 2.75, 2.78, 3.16, 3.16, 3.16, 3.16, 3.17, 3.21]}, "next_atom_beyond_those_A": 4.47, "Voronoi_volume_A3": 15.9, "from_the_nearest_W_site_A": 0.0, "Bader_charge_e": 0.16}, "over_the_lowest_form_eV": {"r²SCAN": 0.03}}, {"form": "C", "Mo": {"height_A": 0.0, "neighbours_A": {"W": [2.74, 2.74, 2.78, 2.78, 2.78, 2.79, 2.79, 2.79, 3.19, 3.19, 3.19, 3.19, 3.21, 3.21]}, "next_atom_beyond_those_A": 4.48, "Voronoi_volume_A3": 16.5, "from_the_nearest_W_site_A": 0.0, "Bader_charge_e": 0.17}, "over_the_lowest_form_eV": {"r²SCAN": 0.04}}], "lowest_form_over_the_lowest_state_of_Mo_here_eV": {"r²SCAN": 0.0, "PBEsol": 0.0, "RPBE": 0.0}}, {"defect": "Mo in place of W, with one W vacancy", "searched": {"PET-MAD": {"starts": 111, "forms": 90, "paths": 197}, "r²SCAN": {"forms": 33, "paths": 17, "further_tops_looked_at": 3}}, "forms": [{"form": "A", "Mo": {"height_A": 1.36, "neighbours_A": {"W": [2.68, 2.71, 2.73, 2.74, 2.76, 2.76, 2.76, 3.12, 3.12, 3.17, 3.23, 3.23]}, "next_atom_beyond_those_A": 3.71, "Voronoi_volume_A3": 17.8, "from_the_nearest_W_site_A": 0.05, "Bader_charge_e": 0.2}, "emptiest_W_site_before_it_was_emptied": {"height_A": 1.37, "neighbours_A": {"W": [2.72, 2.73, 2.73, 2.74, 2.74, 2.74, 2.79, 2.79, 3.15, 3.16, 3.16, 3.19, 3.19]}, "next_atom_beyond_those_A": 3.88, "Voronoi_volume_A3": 16.2}, "nearest_atom_to_that_site_now_A": 2.6, "Mo_to_that_A": 2.69, "over_the_lowest_form_eV": {"r²SCAN": 0.0}}, {"form": "B", "Mo": {"height_A": 1.38, "neighbours_A": {"W": [2.69, 2.69, 2.7, 2.72, 2.75, 2.79, 2.79, 3.1, 3.18, 3.18, 3.18, 3.18]}, "next_atom_beyond_those_A": 3.79, "Voronoi_volume_A3": 17.7, "from_the_nearest_W_site_A": 0.03, "Bader_charge_e": 0.17}, "emptiest_W_site_before_it_was_emptied": {"height_A": 1.37, "neighbours_A": {"W": [2.72, 2.73, 2.73, 2.74, 2.74, 2.74, 2.79, 2.79, 3.15, 3.16, 3.16, 3.19, 3.19]}, "next_atom_beyond_those_A": 3.88, "Voronoi_volume_A3": 16.2}, "nearest_atom_to_that_site_now_A": 2.6, "Mo_to_that_A": 2.72, "over_the_lowest_form_eV": {"r²SCAN": 0.02}}, {"form": "C", "Mo": {"height_A": 2.6, "neighbours_A": {"W": [2.72, 2.72, 2.72, 2.73, 2.74, 2.75, 2.77, 3.13, 3.14, 3.17, 3.18, 3.19, 3.2]}, "next_atom_beyond_those_A": 4.4, "Voronoi_volume_A3": 17.5, "from_the_nearest_W_site_A": 0.04, "Bader_charge_e": 0.2}, "emptiest_W_site_before_it_was_emptied": {"height_A": 1.37, "neighbours_A": {"W": [2.72, 2.73, 2.73, 2.74, 2.74, 2.74, 2.79, 2.79, 3.15, 3.16, 3.16, 3.19, 3.19]}, "next_atom_beyond_those_A": 3.88, "Voronoi_volume_A3": 16.2}, "nearest_atom_to_that_site_now_A": 2.6, "Mo_to_that_A": 2.69, "over_the_lowest_form_eV": {"r²SCAN": 0.04}}, {"form": "D", "Mo": {"height_A": 1.35, "neighbours_A": {"W": [2.7, 2.71, 2.73, 2.73, 2.74, 2.75, 2.8, 2.8, 3.15, 3.16, 3.16, 3.19, 3.19]}, "next_atom_beyond_those_A": 3.82, "Voronoi_volume_A3": 16.1, "from_the_nearest_W_site_A": 0.03, "Bader_charge_e": 0.09}, "emptiest_W_site_before_it_was_emptied": {"height_A": 1.37, "neighbours_A": {"W": [2.72, 2.73, 2.73, 2.74, 2.74, 2.74, 2.79, 2.79, 3.15, 3.16, 3.16, 3.19, 3.19]}, "next_atom_beyond_those_A": 3.88, "Voronoi_volume_A3": 16.2}, "nearest_atom_to_that_site_now_A": 2.6, "Mo_to_that_A": 3.87, "over_the_lowest_form_eV": {"r²SCAN": 0.05}}, {"form": "E", "Mo": {"height_A": 1.35, "neighbours_A": {"W": [2.71, 2.73, 2.73, 2.73, 2.73, 2.74, 2.79, 2.79, 3.15, 3.15, 3.15, 3.19, 3.19]}, "next_atom_beyond_those_A": 3.87, "Voronoi_volume_A3": 16.1, "from_the_nearest_W_site_A": 0.02, "Bader_charge_e": 0.15}, "emptiest_W_site_before_it_was_emptied": {"height_A": 1.37, "neighbours_A": {"W": [2.72, 2.73, 2.73, 2.74, 2.74, 2.74, 2.79, 2.79, 3.15, 3.16, 3.16, 3.19, 3.19]}, "next_atom_beyond_those_A": 3.88, "Voronoi_volume_A3": 16.2}, "nearest_atom_to_that_site_now_A": 2.6, "Mo_to_that_A": 5.24, "over_the_lowest_form_eV": {"r²SCAN": 0.05}}, {"form": "F", "Mo": {"height_A": 1.35, "neighbours_A": {"W": [2.72, 2.72, 2.72, 2.72, 2.75, 2.76, 2.78, 2.78, 3.13, 3.17, 3.17, 3.18, 3.18]}, "next_atom_beyond_those_A": 3.84, "Voronoi_volume_A3": 16.1, "from_the_nearest_W_site_A": 0.03, "Bader_charge_e": 0.1}, "emptiest_W_site_before_it_was_emptied": {"height_A": 1.37, "neighbours_A": {"W": [2.72, 2.73, 2.73, 2.74, 2.74, 2.74, 2.79, 2.79, 3.15, 3.16, 3.16, 3.19, 3.19]}, "next_atom_beyond_those_A": 3.88, "Voronoi_volume_A3": 16.2}, "nearest_atom_to_that_site_now_A": 2.6, "Mo_to_that_A": 3.85, "over_the_lowest_form_eV": {"r²SCAN": 0.06}}, {"form": "G", "Mo": {"height_A": 1.39, "neighbours_A": {"W": [2.69, 2.71, 2.73, 2.74, 2.76, 2.77, 2.84, 3.11, 3.12, 3.14, 3.2, 3.2]}, "next_atom_beyond_those_A": 3.83, "Voronoi_volume_A3": 17.9, "from_the_nearest_W_site_A": 0.06, "Bader_charge_e": 0.18}, "emptiest_W_site_before_it_was_emptied": {"height_A": 2.63, "neighbours_A": {"W": [2.73, 2.73, 2.74, 2.74, 2.74, 2.75, 2.75, 2.78, 3.16, 3.16, 3.16, 3.16, 3.17, 3.21]}, "next_atom_beyond_those_A": 4.47, "Voronoi_volume_A3": 15.9}, "nearest_atom_to_that_site_now_A": 2.66, "Mo_to_that_A": 2.68, "over_the_lowest_form_eV": {"r²SCAN": 0.59}}, {"form": "H", "Mo": {"height_A": 1.35, "neighbours_A": {"W": [2.71, 2.72, 2.73, 2.73, 2.74, 2.75, 2.77, 2.78, 3.15, 3.16, 3.17, 3.2, 3.22]}, "next_atom_beyond_those_A": 3.81, "Voronoi_volume_A3": 16.1, "from_the_nearest_W_site_A": 0.04, "Bader_charge_e": 0.13}, "emptiest_W_site_before_it_was_emptied": {"height_A": 2.63, "neighbours_A": {"W": [2.73, 2.73, 2.74, 2.74, 2.74, 2.75, 2.75, 2.78, 3.16, 3.16, 3.16, 3.16, 3.17, 3.21]}, "next_atom_beyond_those_A": 4.47, "Voronoi_volume_A3": 15.9}, "nearest_atom_to_that_site_now_A": 2.66, "Mo_to_that_A": 4.67, "over_the_lowest_form_eV": {"r²SCAN": 0.61}}], "lowest_form_over_the_lowest_state_of_Mo_here_eV": {"r²SCAN": 3.08, "PBEsol": 3.05, "RPBE": 2.82}, "main_hops": [{"hop": 1, "between_forms": ["A", "B"], "atoms_that_move_A": [["Mo", 2.67]], "Mo_at_the_top": {"height_A": 1.3, "neighbours_A": {"W": [2.65, 2.66, 2.67, 2.8, 2.81, 2.81, 3.11, 3.11, 3.12]}, "next_atom_beyond_those_A": 3.54, "Voronoi_volume_A3": 19.5, "Bader_charge_e": 0.24}, "top_over_its_two_ends_eV": {"r²SCAN": [1.37, 1.35]}, "top_over_the_lowest_form_eV": {"r²SCAN": 1.37}}, {"hop": 2, "between_forms": ["D", "one that isn't listed"], "atoms_that_move_A": [["W", 2.65]], "W_at_the_top": {"height_A": 1.29, "neighbours_A": {"W": [2.66, 2.67, 2.67, 2.8, 2.81, 3.09, 3.12, 3.13], "Mo": [2.81]}, "next_atom_beyond_those_A": 3.56, "Voronoi_volume_A3": 19.5, "Bader_charge_e": 0.07}, "top_over_the_lowest_form_eV": {"r²SCAN": 1.51}}, {"hop": 3, "between_forms": ["F", "one that isn't listed"], "atoms_that_move_A": [["W", 2.65]], "W_at_the_top": {"height_A": 1.3, "neighbours_A": {"W": [2.66, 2.67, 2.67, 2.79, 2.8, 2.81, 3.12, 3.13], "Mo": [3.1]}, "next_atom_beyond_those_A": 3.58, "Voronoi_volume_A3": 19.5, "Bader_charge_e": 0.07}, "top_over_the_lowest_form_eV": {"r²SCAN": 1.52}}, {"hop": 4, "between_forms": ["A", "D"], "atoms_that_move_A": [["W", 2.46]], "W_at_the_top": {"height_A": 0.32, "neighbours_A": {"W": [2.64, 2.64, 2.77, 2.77, 2.97, 3.15, 3.24, 3.24], "Mo": [2.77]}, "next_atom_beyond_those_A": 3.39, "Voronoi_volume_A3": 20.1, "Bader_charge_e": 0.12}, "top_over_its_two_ends_eV": {"r²SCAN": [1.57, 1.52]}, "top_over_the_lowest_form_eV": {"r²SCAN": 1.57}}, {"hop": 5, "between_forms": ["F", "B"], "atoms_that_move_A": [["W", 2.46]], "W_at_the_top": {"height_A": 0.34, "neighbours_A": {"W": [2.65, 2.65, 2.77, 2.77, 2.78, 2.99, 3.23, 3.23], "Mo": [3.15]}, "next_atom_beyond_those_A": 3.37, "Voronoi_volume_A3": 20.1, "Bader_charge_e": 0.13}, "top_over_its_two_ends_eV": {"r²SCAN": [1.52, 1.57]}, "top_over_the_lowest_form_eV": {"r²SCAN": 1.58}}, {"hop": 6, "between_forms": ["G", "C"], "atoms_that_move_A": [["Mo", 2.64]], "Mo_at_the_top": {"height_A": 1.76, "neighbours_A": {"W": [2.65, 2.68, 2.72, 2.73, 2.75, 2.75, 3.13, 3.16, 3.18]}, "next_atom_beyond_those_A": 3.65, "Voronoi_volume_A3": 19.5, "Bader_charge_e": 0.22}, "top_over_its_two_ends_eV": {"r²SCAN": [1.0, 1.55]}, "top_over_the_lowest_form_eV": {"r²SCAN": 1.59}}, {"hop": 7, "between_forms": ["G", "one that isn't listed"], "atoms_that_move_A": [["W", 2.63]], "W_at_the_top": {"height_A": 1.8, "neighbours_A": {"W": [2.66, 2.68, 2.69, 2.72, 2.72, 2.75]}, "next_atom_beyond_those_A": 3.17, "Voronoi_volume_A3": 19.5, "Bader_charge_e": 0.07}, "top_over_the_lowest_form_eV": {"r²SCAN": 1.72}}, {"hop": 8, "between_forms": ["one that isn't listed", "one that isn't listed"], "atoms_that_move_A": [["W", 2.63]], "W_at_the_top": {"height_A": 1.8, "neighbours_A": {"W": [2.67, 2.68, 2.69, 2.72, 2.72, 2.75]}, "next_atom_beyond_those_A": 3.17, "Voronoi_volume_A3": 19.5, "Bader_charge_e": 0.08}, "top_over_the_lowest_form_eV": {"r²SCAN": 1.72}}, {"hop": 9, "between_forms": ["H", "one that isn't listed"], "atoms_that_move_A": [["W", 2.63]], "W_at_the_top": {"height_A": 1.79, "neighbours_A": {"W": [2.66, 2.68, 2.7, 2.72, 2.73, 2.75]}, "next_atom_beyond_those_A": 3.15, "Voronoi_volume_A3": 19.5, "Bader_charge_e": 0.07}, "top_over_the_lowest_form_eV": {"r²SCAN": 1.74}}, {"hop": 10, "between_forms": ["H", "E"], "atoms_that_move_A": [["W", 2.63]], "W_at_the_top": {"height_A": 2.07, "neighbours_A": {"W": [2.65, 2.68, 2.69, 2.7, 2.71, 2.72]}, "next_atom_beyond_those_A": 3.21, "Voronoi_volume_A3": 19.5, "Bader_charge_e": 0.1}, "top_over_its_two_ends_eV": {"r²SCAN": [1.15, 1.71]}, "top_over_the_lowest_form_eV": {"r²SCAN": 1.76}}], "lowest_route_along_[1-10]": {"hops_in_a_repeat": 14, "repeat_A": {"[1-10]": 4.48, "[11-1]": 0.0}, "highest_hop": 10, "migration_barrier_eV": {"r²SCAN": 1.76, "PBEsol": 1.63, "RPBE": 1.56}}, "lowest_route_along_[11-1]": {"hops_in_a_repeat": 5, "repeat_A": {"[1-10]": 0.0, "[11-1]": 2.74}, "highest_hop": 5, "migration_barrier_eV": {"r²SCAN": 1.58, "PBEsol": 1.38, "RPBE": 1.36}}}, {"defect": "Mo as an interstitial, or on a site beside an interstitial W atom", "not_calculated": "The learned potential put this defect's forms, and any routes that it found, over 1 eV above another's."}], "result": {"in the perfect crystal": {"carried_in_r²SCAN_by": "Mo in place of W, with one W vacancy", "activation_energy_eV": {"r²SCAN": 5.43, "PBEsol": 5.1, "RPBE": 4.82}}, "along [1-10]": {"carried_in_r²SCAN_by": "Mo in place of W, with one W vacancy", "activation_energy_eV": {"r²SCAN": 4.85, "PBEsol": 4.68, "RPBE": 4.38}}, "along [11-1]": {"carried_in_r²SCAN_by": "Mo in place of W, with one W vacancy", "activation_energy_eV": {"r²SCAN": 4.67, "PBEsol": 4.43, "RPBE": 4.19}}, "segregation_energy_eV_negative_if_bound": {"r²SCAN": -0.05, "PBEsol": -0.04, "RPBE": -0.04}, "easiest_top_over_the_lowest_state_in_the_perfect_crystal_eV": {"r²SCAN": 4.62, "PBEsol": 4.39, "RPBE": 4.15}, "easiest_direction_less_the_perfect_crystal_eV": {"r²SCAN": -0.76, "PBEsol": -0.67, "RPBE": -0.64}, "agreement": "The methods agree on the sign. In r²SCAN, PBEsol and RPBE the activation energy is lower along the boundary. They span 0.12 eV, or 16% of the largest.", "with_the_segregation_energy_counted": {"about": "That difference plus the segregation energy is the change in the activation energy of the flux of Mo, while it's dilute and in equilibrium with the perfect crystal. A strongly bound one soon fills its sites, and then gains less.", "easiest_direction_less_the_perfect_crystal_eV": {"r²SCAN": -0.81, "PBEsol": -0.71, "RPBE": -0.67}, "agreement": "The methods agree on the sign. In r²SCAN, PBEsol and RPBE that flux has a lower activation energy along the boundary. They span 0.14 eV, or 17% of the largest."}, "log10_rates": {"about": "The common logarithm of (kT/h) exp(−E/kT), per second, with that activation energy as E. The prefactor is assumed, and entropies and correlation are left out, so it may be off by a few powers of ten.", "at_100_C": {"easiest direction": {"r²SCAN": -50.2, "PBEsol": -46.9, "RPBE": -43.7, "spread": 6.5}, "perfect crystal": {"r²SCAN": -60.4, "PBEsol": -56.0, "RPBE": -52.2, "spread": 8.2}}, "at_400_C": {"easiest direction": {"r²SCAN": -21.8, "PBEsol": -20.0, "RPBE": -18.2, "spread": 3.6}, "perfect crystal": {"r²SCAN": -27.5, "PBEsol": -25.0, "RPBE": -22.9, "spread": 4.6}}}}, "structures": {"of": "Mo in place of W, with one W vacancy, at the boundary, relaxed in r²SCAN", "cell_A": [[8.9633, 0.0, 0.0], [4.4816, 8.2333, 0.0], [0.0, 0.0, 26.0521]], "boundary_at_z_A": 13.03, "symbols": "W W W W W W W W W W W W W W W W W W W W W W W W W W W W W W W W W W W W W W W W W W W W W W W W W W W W W W W W W W W W W W W W W W W W W W W W W W W W W W W W W W W W W W W W W W W W W W W W W W W W W W W W W W W W W W W W W W W W W W Mo", "lowest_form_A": [[0.0, 0.48, 0.0], [2.24, 2.29, 1.37], [2.24, 2.29, 24.68], [4.48, 0.48, 0.0], [6.72, 2.29, 1.37], [6.72, 2.29, 24.68], [4.48, 3.22, 0.0], [6.72, 5.03, 1.37], [6.72, 5.03, 24.68], [4.48, 5.97, 0.0], [6.72, 7.78, 1.37], [6.72, 7.78, 24.68], [8.96, 3.22, 0.0], [11.2, 5.03, 1.37], [11.2, 5.03, 24.68], [8.96, 5.97, 0.0], [11.2, 7.78, 1.37], [11.2, 7.78, 24.68], [-0.0, 1.38, 2.64], [2.24, 0.45, 3.94], [-0.0, 2.28, 5.23], [2.24, 1.36, 6.53], [0.0, 0.46, 7.82], [2.24, 2.29, 9.11], [0.01, 1.35, 10.4], [-0.0, 2.28, 13.02], [2.24, 0.48, 14.37], [0.0, 1.38, 15.64], [2.24, 2.31, 16.94], [0.0, 0.47, 18.23], [2.24, 1.38, 19.52], [0.0, 2.29, 20.82], [2.24, 0.46, 22.11], [0.0, 1.38, 23.41], [4.48, 1.38, 2.64], [6.72, 0.45, 3.94], [4.49, 2.28, 5.23], [6.72, 1.37, 6.53], [4.48, 0.46, 7.82], [6.72, 2.29, 9.11], [4.48, 1.35, 10.4], [6.73, 0.48, 11.66], [4.49, 2.28, 13.02], [6.73, 0.47, 14.39], [4.49, 1.38, 15.64], [6.73, 2.31, 16.94], [4.48, 0.47, 18.23], [6.72, 1.38, 19.52], [4.48, 2.29, 20.82], [6.72, 0.46, 22.11], [4.48, 1.38, 23.42], [4.48, 4.12, 2.64], [6.72, 3.19, 3.94], [4.48, 5.03, 5.23], [6.72, 4.12, 6.54], [4.48, 3.2, 7.82], [6.72, 5.04, 9.14], [4.5, 4.11, 10.4], [6.73, 3.23, 11.65], [4.49, 5.02, 13.01], [6.73, 3.23, 14.37], [4.49, 4.13, 15.63], [6.73, 5.05, 16.91], [4.49, 3.22, 18.23], [6.72, 4.13, 19.52], [4.48, 5.04, 20.82], [6.72, 3.2, 22.11], [4.48, 4.13, 23.41], [4.48, 6.87, 2.64], [6.72, 5.94, 3.94], [4.48, 7.77, 5.23], [6.72, 6.86, 6.52], [4.49, 5.94, 7.83], [6.72, 7.75, 9.14], [4.5, 6.83, 10.42], [4.47, 7.76, 13.0], [6.73, 5.98, 14.25], [4.5, 6.87, 15.64], [6.73, 7.79, 16.92], [4.49, 5.96, 18.22], [6.72, 6.87, 19.52], [4.48, 7.78, 20.82], [6.72, 5.95, 22.11], [4.48, 6.87, 23.41], [8.96, 4.12, 2.64], [11.2, 3.19, 3.94], [8.96, 5.03, 5.23], [11.2, 4.11, 6.52], [8.97, 3.2, 7.82], [11.21, 5.02, 9.11], [8.95, 4.11, 10.41], [11.21, 3.16, 11.67], [8.96, 5.02, 13.01], [11.21, 3.22, 14.38], [8.96, 4.13, 15.63], [11.21, 5.05, 16.93], [8.96, 3.22, 18.23], [11.21, 4.13, 19.53], [8.96, 5.04, 20.82], [11.2, 3.2, 22.11], [8.96, 4.13, 23.41], [8.96, 6.87, 2.64], [11.2, 5.94, 3.94], [8.96, 7.77, 5.23], [11.2, 6.85, 6.53], [8.96, 5.94, 7.83], [11.21, 7.77, 9.11], [8.95, 6.83, 10.42], [11.21, 5.93, 11.64], [8.98, 7.76, 13.0], [11.21, 5.96, 14.38], [8.96, 6.87, 15.64], [11.21, 7.79, 16.94], [8.96, 5.96, 18.22], [11.21, 6.87, 19.52], [8.96, 7.78, 20.82], [11.2, 5.94, 22.12], [8.96, 6.87, 23.41], [2.24, 0.4, 11.66]], "top_of_the_easiest_route_A": [[0.0, 0.48, 0.0], [2.24, 2.29, 1.37], [2.24, 2.29, 24.68], [4.48, 0.48, 0.0], [6.72, 2.29, 1.37], [6.72, 2.29, 24.68], [4.48, 3.22, 0.0], [6.72, 5.03, 1.37], [6.72, 5.03, 24.68], [4.48, 5.97, 0.0], [6.72, 7.78, 1.37], [6.72, 7.78, 24.68], [8.96, 3.22, 0.0], [11.2, 5.03, 1.37], [11.2, 5.03, 24.68], [8.96, 5.97, 0.0], [11.2, 7.78, 1.37], [11.2, 7.78, 24.68], [0.0, 1.38, 2.64], [2.24, 0.46, 3.94], [0.0, 2.29, 5.23], [2.24, 1.39, 6.54], [0.0, 0.47, 7.83], [2.24, 2.31, 9.15], [0.04, 1.39, 10.43], [-0.07, 2.2, 13.02], [2.24, 0.52, 14.38], [0.02, 1.36, 15.64], [2.24, 2.28, 16.92], [-0.0, 0.45, 18.23], [2.24, 1.37, 19.51], [-0.0, 2.28, 20.82], [2.24, 0.45, 22.11], [-0.0, 1.38, 23.41], [4.48, 1.38, 2.64], [6.72, 0.46, 3.94], [4.48, 2.29, 5.23], [6.72, 1.38, 6.52], [4.48, 0.47, 7.83], [6.72, 2.31, 9.12], [4.45, 1.39, 10.43], [6.72, 0.47, 11.65], [4.55, 2.2, 13.02], [6.72, 0.43, 14.38], [4.46, 1.36, 15.64], [6.72, 2.28, 16.94], [4.49, 0.45, 18.23], [6.72, 1.37, 19.53], [4.48, 2.28, 20.82], [6.72, 0.45, 22.11], [4.48, 1.38, 23.41], [4.48, 4.13, 2.64], [6.72, 3.2, 3.94], [4.48, 5.04, 5.23], [6.72, 4.12, 6.53], [4.48, 3.22, 7.84], [6.72, 5.04, 9.11], [4.46, 4.11, 10.43], [6.72, 3.21, 11.65], [4.52, 5.0, 13.03], [6.72, 3.19, 14.41], [4.44, 4.07, 15.61], [6.72, 5.02, 16.93], [4.48, 3.2, 18.22], [6.72, 4.11, 19.52], [4.48, 5.03, 20.82], [6.72, 3.19, 22.11], [4.48, 4.12, 23.41], [4.48, 6.87, 2.64], [6.72, 5.94, 3.94], [4.48, 7.78, 5.23], [6.72, 6.87, 6.53], [4.48, 5.96, 7.83], [6.72, 7.79, 9.11], [4.49, 6.86, 10.4], [6.72, 5.97, 11.65], [4.49, 7.74, 13.03], [6.72, 5.95, 14.38], [4.49, 6.84, 15.64], [6.72, 7.77, 16.93], [4.48, 5.94, 18.22], [6.72, 6.86, 19.52], [4.49, 7.77, 20.82], [6.72, 5.94, 22.11], [4.48, 6.87, 23.41], [8.96, 4.13, 2.64], [11.2, 3.2, 3.94], [8.96, 5.04, 5.23], [11.2, 4.13, 6.53], [8.97, 3.22, 7.84], [11.2, 5.03, 9.15], [8.99, 4.11, 10.43], [11.2, 3.45, 12.69], [8.93, 5.0, 13.03], [9.01, 4.07, 15.61], [11.21, 5.01, 16.91], [8.97, 3.2, 18.22], [11.2, 4.11, 19.52], [8.96, 5.03, 20.82], [11.2, 3.19, 22.11], [8.96, 4.12, 23.41], [8.96, 6.87, 2.64], [11.2, 5.95, 3.94], [8.96, 7.78, 5.23], [11.2, 6.86, 6.54], [8.97, 5.96, 7.82], [11.2, 7.81, 9.11], [8.96, 6.86, 10.4], [11.21, 6.01, 11.65], [8.96, 7.74, 13.03], [11.21, 5.92, 14.38], [8.96, 6.84, 15.64], [11.21, 7.78, 16.94], [8.97, 5.94, 18.22], [11.2, 6.85, 19.52], [8.96, 7.77, 20.82], [11.2, 5.94, 22.11], [8.96, 6.87, 23.41], [2.24, 0.47, 11.67]]}, "run_times": ["search for forms and paths on the learned potential PET-MAD, 19 runs (119 to 129 atoms): 2 to 2,754 s each on 8 vCPUs (AMD EPYC, Intel Xeon).", "search for forms and paths on the learned potential PET-MAD, 2 runs (119 to 121 atoms): 656 to 4,271 s each on 16 vCPUs (AMD EPYC).", "force constants on the learned potential PET-MAD, from which DFT's optimiser starts, 19 runs (119 to 120 atoms): 32 to 149 s each on 8 vCPUs (AMD EPYC, Intel Xeon).", "r²SCAN relaxations of forms, paths and saddles in the DFT code, 20 runs (119 to 120 atoms): 13 to 105 s each on one H100.", "r²SCAN relaxations of forms, paths and saddles in the DFT code, 8 runs (120 to 128 atoms): 343 to 1,699 s each on 8 vCPUs (AMD EPYC 9755).", "r²SCAN single point, with a search for lower electronic states, in the DFT code, 30 runs (119 to 128 atoms): 32 to 47 s each on one H100.", "PBEsol stresses of the perfect crystal, for its lattice, in the DFT code (1 atoms): 4 s on 16 vCPUs (AMD EPYC).", "PBEsol single point, with a search for lower electronic states, in the DFT code, 12 runs (119 to 128 atoms): 14 to 30 s each on one H100.", "RPBE stresses of the perfect crystal, for its lattice, in the DFT code (1 atoms): 5 s on 16 vCPUs (AMD EPYC).", "RPBE single point, with a search for lower electronic states, in the DFT code, 12 runs (119 to 128 atoms): 14 to 29 s each on one H100.", "PBEsol single point, with a search for lower electronic states, in the DFT code, 2 runs (120 to 128 atoms): 88 to 232 s each on 16 vCPUs (AMD EPYC).", "RPBE single point, with a search for lower electronic states, in the DFT code, 2 runs (120 to 128 atoms): 81 to 228 s each on 16 vCPUs (AMD EPYC)."]}